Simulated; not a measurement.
{"series": "Adsorption of SiMe3(OH) on monoclinic HfO₂(-111)", "what_changes": "how the surface is ended", "about": "These values are gathered from the members' own records, and the series may have further members that aren't given here. A pair of members is compared in the methods that have both. The methods disagree on it if two put it in opposite orders, each by more than any stated margin, and it's otherwise too close to tell if one is within that margin. Signs are counted likewise. A percentage is null where the mean size is within the margin. Agreement between methods doesn't show that they're right.", "quantities": [{"quantity": "adsorption energy, in eV", "methods_and_checks": ["Plane-wave PAW DFT, with one adsorbate in a periodic slab's cell. A learned potential proposed the poses, r²SCAN+rVV10 relaxed the best, and the other functionals took its lowest structure, which they relaxed again on metals and left as it was elsewhere, so another form may be lower in them. Each value is for the lowest structure found in which the adsorbate stays whole, counted from the clean slab and the free adsorbate, and is negative for binding. A member that reacted in every start, or in effect in its lowest structure, is missing. Reactions weren't searched for and no barrier was calculated, so a member with no remark on a lower product may be only metastable too. Members can also differ in their cell, as each one's coverage shows, and unlike surfaces in their slab's thickness and in how fully they're ended."], "members": [{"member": "bare monoclinic HfO₂(-111)", "note": "0.8 per nm²; O bonded to the surface's Hf at 2.25 Å, hydrogen-bonded; the search also met a lower product of a reaction, at -2.26 eV in r²SCAN+rVV10; its class is unchecked against measurements", "r²SCAN+rVV10": -1.64, "rev-vdW-DF2": -1.42, "RPBE-D3": -1.38, "HSE06-D3": -1.72, "ωB97M-V": -1.69}, {"member": "fluorinated monoclinic HfO₂(-111), with 18.3 F per nm²", "note": "0.8 per nm²; O bonded to the surface's Hf at 2.20 Å, hydrogen-bonded, with 1 Hf–F bond of the slab opened; counted from a metastable form of the clean slab; its class is unchecked against measurements", "r²SCAN+rVV10": -1.52, "rev-vdW-DF2": -1.3, "RPBE-D3": -1.11, "HSE06-D3": -1.64, "ωB97M-V": -1.55}, {"member": "hydroxylated monoclinic HfO₂(-111), with 2.3 terminal OH and 2.3 bridging OH per nm²", "note": "0.8 per nm²; O bonded to the surface's Hf at 2.26 Å, hydrogen-bonded; its class is unchecked against measurements", "r²SCAN+rVV10": -1.58, "rev-vdW-DF2": -1.37, "RPBE-D3": -1.32, "HSE06-D3": -1.66, "ωB97M-V": -1.61}], "agreement": {"margin": 0.05, "all methods": {"on_each_member's_sign": {"agree": 3, "disagree": 0}, "on_each_pair's_order": {"agree": 1, "disagree": 0, "too_close_to_tell": 2}}, "rev-vdW-DF2 against r²SCAN+rVV10": {"on_each_member's_sign": {"agree": 3, "disagree": 0}, "on_each_pair's_order": {"agree": 2, "disagree": 0, "too_close_to_tell": 1}, "mean_difference": 0.217, "mean_absolute_difference_as_percent_of_the_mean_size": 13.7, "mean_absolute_difference_in_changes_between_members_as_percent_of_their_mean_size": 8.3}, "RPBE-D3 against r²SCAN+rVV10": {"on_each_member's_sign": {"agree": 3, "disagree": 0}, "on_each_pair's_order": {"agree": 3, "disagree": 0}, "mean_difference": 0.31, "mean_absolute_difference_as_percent_of_the_mean_size": 19.6, "mean_absolute_difference_in_changes_between_members_as_percent_of_their_mean_size": 125.0}, "HSE06-D3 against r²SCAN+rVV10": {"on_each_member's_sign": {"agree": 3, "disagree": 0}, "on_each_pair's_order": {"agree": 2, "disagree": 0, "too_close_to_tell": 1}, "mean_difference": -0.0933, "mean_absolute_difference_as_percent_of_the_mean_size": 5.9, "mean_absolute_difference_in_changes_between_members_as_percent_of_their_mean_size": 33.3}, "ωB97M-V against r²SCAN+rVV10": {"on_each_member's_sign": {"agree": 3, "disagree": 0}, "on_each_pair's_order": {"agree": 3, "disagree": 0}, "mean_difference": -0.0367, "mean_absolute_difference_as_percent_of_the_mean_size": 2.3, "mean_absolute_difference_in_changes_between_members_as_percent_of_their_mean_size": 16.7}}}]}